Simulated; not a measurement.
{"series": "Thermal ALD on CoSi₂(110) with Si3H8", "what_changes": "the metal's precursor", "about": "These values are gathered from the members' own records, and the series may have further members that aren't given here. A pair of members is compared in the methods that have both. The methods disagree on it if two put it in opposite orders, each by more than any stated margin, and it's otherwise too close to tell if one is within that margin. Signs are counted likewise. A percentage is null where the mean size is within the margin. Agreement between methods doesn't show that they're right.", "quantities": [{"quantity": "the lowest temperature at which the film grows, limited or not, in K", "methods_and_checks": ["Our own mean-field simulations of thermal ALD on one face of the film, every 25 °C from 50 to 650 °C, with rate constants from plane-wave DFT: rev-vdW-DF2's structures and vibrations, and each functional's single points. Doses are 10 Pa of the precursor for 2 s and 100 Pa of each co-reactant for 10 s. optB88-vdW is close kin to rev-vdW-DF2, and RPBE has no dispersion, which can give a molecule a false barrier to landing. The model has only the film's own surface and buries free carbon only where a quantity says so, so it can miss the decomposition that ends a real window. It assumes that by-products never return, so that an uphill cycle can run, that a dose of Si or B limits itself, and that just one layer of a compound film can react in a cycle, and mixes freely. It also assumes that H and a co-reactant's own species don't crowd the precursor's, though in DFT's layers they do. Many windows rest on that, so a note gives rev-vdW-DF2's value with shared crowding where it differs. Each cycle has its own list of steps, whose choice can change a carbon-bearing precursor's growth hundreds of times, and decide whether there is any. A full layer can jam, since a step's products need their whole size in it, which can give a false lack of growth. Growth can be very sensitive to those sizes: making one residue 7% smaller cut one cycle's a hundredfold, and giving fragments that differ only in H their own sizes, in place of one, moved some onsets by over 200 K, in several functionals alike. Growth counts as the film's where it's near its composition, the precursor doesn't go on depositing with its residues, and no one foreign solid stays favoured, with over one atom a nm² of its foreign elements on the face, through all the doses (in unlimited growth, the precursor's) of the last cycle, or of most of the last ones where they swing. One usually is after some dose, so a real film may be impure. Growth doesn't count as self-limited where a longer dose of the precursor, or of a co-reactant with Al or Zn, was found to raise the deposit steeply, to several layers. All four functionals put every checked deposition from a halide, a carbonyl or RuO4 too far uphill, by about half of its enthalpy's mean size, so a lack of growth, or etching, may be false even where they agree. This model missed our pass mark against published processes (70% of each outcome right, and temperatures within 50 K, better than guessing their median and 75% in order). So did an earlier version, whose cases guided its changes. It ran at its own doses, on flat faces, and is fitted to no case, but wasn't built blind to any. Growth counted, self-limited or not, at any temperature that the paper tried, unless one foreign solid stayed favoured. The figures are rev-vdW-DF2's. Its new cases are too few for a pass. Of 6 processes that grew the metal, it grew it in 3, but all of those are just old cases with one more dose. In 6 that grew an oxide or a nitride, it grew no metal, but nothing else either. For 7 precursors, its temperatures of decomposition were a mean 219 K from the published ones (42% of the absolute temperature; +162 K with its sign), or 120 K (23%; +40 K) if their carbon can become graphite, against 85 K for guessing their median. Many of the published ones are only upper bounds, and one is disputed. On the old cases, which are no test of the changes, it grew the metal in 19 of the 24 that did (RPBE in 4, and rev-vdW-DF2 in 2 if every adsorbate crowds every other), and wrongly in 3 of the 11 that didn't. It was off by 78 K (16%; +58 K) in 18 lowest reported temperatures of growth, against 47 K for guessing, and by 267 K (50%; +255 K) in 8 of decomposition, or 126 K (24%; +37 K) with graphite, against 86 K. Temperatures outside 50 to 650 °C count as those ends, and without graphite 9 of the 15 precursors didn't decompose below 650 °C. Most of the processes that grew the metal burn the ligands of Ru, Rh or Ir, and none confirms the model's growth from a chloride, or of a silicide or an aluminide. The model also missed our pass mark on published processes for Co, Cu, Ni, Pt, W and four nitrides, with no silicide or aluminide among them. They were listed beforehand, but the model was then changed after runs on closely related cycles, and a few weren't calculated. In rev-vdW-DF2 it grew the metal in 13 of 15 that did (7 if every adsorbate crowds every other, and 4 in RPBE), though two of those were only a Cu precursor's own decomposition. The count stayed at 13 until more of nitrogen's steps were added, which made it 14, but that came after these results had been seen, so the gain is no test. It grew the metal in just 2 of 12 more that had been set aside as poorer tests. It grew a conducting nitride in 2 of 10 that did, and only from 450 °C. Of 28 that gave an oxide, another nitride or nothing, it wrongly grew the conductor in 11 (4 with that crowding), and nothing in 14. With O₂ or O₃ as the only co-reactant, all 12 processes of Co, Cu, Ni and W really gave oxides, but it gave the metal in 7. It was off by a mean 122 K (23% of the absolute temperature; +89 K with its sign) in 11 lowest reported temperatures of growth, most of all on the nitrides, against 79 K for guessing their median. In 11 temperatures of decomposition, many only bounds and none on Cu or Ni, it was off by 264 K (51%; +264 K), or 135 K (26%; +84 K) with graphite, against 66 K. Those figures count as 650 °C the 2 that didn't grow below that, and the 7 that didn't decompose (1 with graphite)."], "members": [{"member": "Co(CH2CHCH2)(CO)3", "note": "None up to 923 K in rev-vdW-DF2, r²SCAN+rVV10, optB88-vdW and RPBE. The precursor's carbon has no sink in the model's main runs, so any that stays shuts the face, and limits the growth by assumption. A lack of deposition by the precursor alone, or a window's upper end, is therefore no sign that it's stable. In the other limit, if its carbon can also become graphite with no barrier, which may be too easy, the precursor alone first goes on depositing at 475 °C in rev-vdW-DF2. Only bare C atoms and chains become graphite, so any other fragments can jam the face, and delay that by over 100 K."}, {"member": "Co(CO)3(NO)", "note": "None up to 923 K in rev-vdW-DF2, r²SCAN+rVV10, optB88-vdW and RPBE. The precursor's carbon has no sink in the model's main runs, so any that stays shuts the face, and limits the growth by assumption. A lack of deposition by the precursor alone, or a window's upper end, is therefore no sign that it's stable. In the other limit, if its carbon can also become graphite with no barrier, which may be too easy, the precursor alone still stops up to 650 °C in rev-vdW-DF2. Other residues, or fragments that don't reach bare C, can still shut the face, so that is no sign of stability either. Near or below the simulated amounts of N* and O*, DFT's layers rebuild the face or react, so their saturation is unsure, and a real face may go on reacting."}, {"member": "Co(EtCp)2", "note": "None up to 923 K in rev-vdW-DF2, r²SCAN+rVV10, optB88-vdW and RPBE. Any metal from the precursor by itself grows at this compound face's rates, though it would soon cover the face, so such growth may be false. The precursor's carbon has no sink in the model's main runs, so any that stays shuts the face, and limits the growth by assumption. A lack of deposition by the precursor alone, or a window's upper end, is therefore no sign that it's stable. In the other limit, if its carbon can also become graphite with no barrier, which may be too easy, the precursor alone first goes on depositing at 400 °C in rev-vdW-DF2. Only bare C atoms and chains become graphite, so any other fragments can jam the face, and delay that by over 100 K."}, {"member": "Co(Me-amd)2", "note": "None up to 923 K in rev-vdW-DF2, r²SCAN+rVV10, optB88-vdW and RPBE. The precursor's carbon has no sink in the model's main runs, so any that stays shuts the face, and limits the growth by assumption. A lack of deposition by the precursor alone, or a window's upper end, is therefore no sign that it's stable. In the other limit, if its carbon can also become graphite with no barrier, which may be too easy, the precursor alone first goes on depositing at 350 °C in rev-vdW-DF2. Only bare C atoms and chains become graphite, so any other fragments can jam the face, and delay that by over 100 K. Each functional takes free Co(Me-amd)2 at its own lowest spin, with 1 unpaired electron in rev-vdW-DF2, but 3 in r²SCAN+rVV10. On the face they all began from rev-vdW-DF2's spin, so one that favours another may bind it too weakly, by up to several tenths of an eV."}, {"member": "Co(acac)2", "note": "None up to 923 K in rev-vdW-DF2, r²SCAN+rVV10, optB88-vdW and RPBE. The cycles already deposit from 898 K in optB88-vdW (solid C), and only the favouring of that solid keeps this from counting. How much of it would form wasn't calculated. The precursor's carbon has no sink in the model's main runs, so any that stays shuts the face, and limits the growth by assumption. A lack of deposition by the precursor alone, or a window's upper end, is therefore no sign that it's stable. In the other limit, if its carbon can also become graphite with no barrier, which may be too easy, the precursor alone still stops up to 650 °C in rev-vdW-DF2. Other residues, or fragments that don't reach bare C, can still shut the face, so that is no sign of stability either. Each functional takes free Co(acac)2 at its own lowest spin, with 1 unpaired electron in rev-vdW-DF2, but 3 in r²SCAN+rVV10. On the face they all began from rev-vdW-DF2's spin, so one that favours another may bind it too weakly, by up to several tenths of an eV."}, {"member": "Co(acac)3", "note": "None up to 923 K in rev-vdW-DF2, r²SCAN+rVV10, optB88-vdW and RPBE. The precursor's carbon has no sink in the model's main runs, so any that stays shuts the face, and limits the growth by assumption. A lack of deposition by the precursor alone, or a window's upper end, is therefore no sign that it's stable. In the other limit, if its carbon can also become graphite with no barrier, which may be too easy, the precursor alone still stops up to 650 °C in rev-vdW-DF2. Other residues, or fragments that don't reach bare C, can still shut the face, so that is no sign of stability either."}, {"member": "Co(iPr-amd)2", "note": "None up to 923 K in rev-vdW-DF2, r²SCAN+rVV10, optB88-vdW and RPBE. As the precursor lands, a ligand already lets go of much of its hold on the metal, so its binding includes that, and its first barriers aren't those of the whole molecule. Whether a search finds such a form is partly chance, and can make similar precursors' binding differ by over 2 eV. The precursor's carbon has no sink in the model's main runs, so any that stays shuts the face, and limits the growth by assumption. A lack of deposition by the precursor alone, or a window's upper end, is therefore no sign that it's stable. In the other limit, if its carbon can also become graphite with no barrier, which may be too easy, the precursor alone first goes on depositing at 375 °C in rev-vdW-DF2. Only bare C atoms and chains become graphite, so any other fragments can jam the face, and delay that by over 100 K. Each functional takes free Co(iPr-amd)2 at its own lowest spin, with 1 unpaired electron in rev-vdW-DF2, but 3 in r²SCAN+rVV10 and 3 in RPBE. On the face they all began from rev-vdW-DF2's spin, so one that favours another may bind it too weakly, by up to several tenths of an eV."}, {"member": "Co(iPr-dad)2", "note": "None up to 923 K in rev-vdW-DF2, r²SCAN+rVV10, optB88-vdW and RPBE. The precursor's carbon has no sink in the model's main runs, so any that stays shuts the face, and limits the growth by assumption. A lack of deposition by the precursor alone, or a window's upper end, is therefore no sign that it's stable. In the other limit, if its carbon can also become graphite with no barrier, which may be too easy, the precursor alone first goes on depositing at 500 °C in rev-vdW-DF2. Only bare C atoms and chains become graphite, so any other fragments can jam the face, and delay that by over 100 K."}, {"member": "Co(tmeda)Cl2", "note": "None up to 923 K in r²SCAN+rVV10 and RPBE. How much of it would form wasn't calculated. Any metal from the precursor by itself grows at this compound face's rates, though it would soon cover the face, so such growth may be false. The precursor's carbon has no sink in the model's main runs, so any that stays shuts the face, and limits the growth by assumption. A lack of deposition by the precursor alone, or a window's upper end, is therefore no sign that it's stable. In the other limit, if its carbon can also become graphite with no barrier, which may be too easy, the precursor alone first goes on depositing at 400 °C in rev-vdW-DF2. Only bare C atoms and chains become graphite, so any other fragments can jam the face, and delay that by over 100 K. In rev-vdW-DF2 at 225 to 400 °C a dose converts or removes nearly all of the main solid in the one layer within reach, so with a deeper reach it might go on. Near or below the simulated amounts of SiCl*, DFT's layers rebuild the face or react, so their saturation is unsure, and a real face may go on reacting."}, {"member": "Co2(CO)8", "note": "None up to 923 K in rev-vdW-DF2, r²SCAN+rVV10 and optB88-vdW. How much of it would form wasn't calculated. Any metal from the precursor by itself grows at this compound face's rates, though it would soon cover the face, so such growth may be false. The precursor's carbon has no sink in the model's main runs, so any that stays shuts the face, and limits the growth by assumption. A lack of deposition by the precursor alone, or a window's upper end, is therefore no sign that it's stable. In the other limit, if its carbon can also become graphite with no barrier, which may be too easy, the precursor alone first goes on depositing at 225 °C in rev-vdW-DF2. Only bare C atoms and chains become graphite, so any other fragments can jam the face, and delay that by over 100 K. In rev-vdW-DF2 at 100 to 400 °C a dose converts or removes nearly all of the main solid in the one layer within reach, so with a deeper reach it might go on."}, {"member": "CoCl2", "note": "Perhaps lower in optB88-vdW. With shared crowding, none. At 125 °C rev-vdW-DF2 favours solid CoCl2 after CoCl2, by 0.15 eV an atom. The model keeps such atoms on top, for another dose to remove, so a real film may be less pure, or that solid. For this halide the functionals may err downhill. rev-vdW-DF2's enthalpy of 1/2 [CoCl2]2(g) → Co(s) + Cl2(g) at 25 °C is 0.99 eV, 40% under ωB97M-V's 1.66 (which uses the metal's measured sublimation), and optB88-vdW's is near it. So their growth, above all by the precursor alone, may be false or begin too cold. Any metal from the precursor by itself grows at this compound face's rates, though it would soon cover the face, so such growth may be false. In rev-vdW-DF2 CoCl2's dose is over 10,000 times its vapour pressure at 50 to 225 °C, so it would probably just condense there. The model doesn't let it, so any growth there may be false. In rev-vdW-DF2 at 75 to 400 °C a dose converts or removes nearly all of the main solid in the one layer within reach, so with a deeper reach it might go on."}, {"member": "CoCp(CO)2", "note": "None up to 923 K in rev-vdW-DF2, r²SCAN+rVV10, optB88-vdW and RPBE. As the precursor lands, a ligand already lets go of much of its hold on the metal, so its binding includes that, and its first barriers aren't those of the whole molecule. Whether a search finds such a form is partly chance, and can make similar precursors' binding differ by over 2 eV. The precursor's carbon has no sink in the model's main runs, so any that stays shuts the face, and limits the growth by assumption. A lack of deposition by the precursor alone, or a window's upper end, is therefore no sign that it's stable. In the other limit, if its carbon can also become graphite with no barrier, which may be too easy, the precursor alone first goes on depositing at 450 °C in rev-vdW-DF2. Only bare C atoms and chains become graphite, so any other fragments can jam the face, and delay that by over 100 K."}, {"member": "CoH(PF3)4", "note": "None up to 923 K in rev-vdW-DF2, r²SCAN+rVV10 and RPBE. Any metal from the precursor by itself grows at this compound face's rates, though it would soon cover the face, so such growth may be false. ", "optB88-vdW": 823.0}]}, {"quantity": "the lowest temperature at which the precursor by itself goes on depositing its metal, or a carbide, nitride, oxide or phosphide of it, in K", "methods_and_checks": ["Our own mean-field simulations of thermal ALD on one face of the film, every 25 °C from 50 to 650 °C, with rate constants from plane-wave DFT: rev-vdW-DF2's structures and vibrations, and each functional's single points. Doses are 10 Pa of the precursor for 2 s and 100 Pa of each co-reactant for 10 s. optB88-vdW is close kin to rev-vdW-DF2, and RPBE has no dispersion, which can give a molecule a false barrier to landing. The model has only the film's own surface and buries free carbon only where a quantity says so, so it can miss the decomposition that ends a real window. It assumes that by-products never return, so that an uphill cycle can run, that a dose of Si or B limits itself, and that just one layer of a compound film can react in a cycle, and mixes freely. It also assumes that H and a co-reactant's own species don't crowd the precursor's, though in DFT's layers they do. Many windows rest on that, so a note gives rev-vdW-DF2's value with shared crowding where it differs. Each cycle has its own list of steps, whose choice can change a carbon-bearing precursor's growth hundreds of times, and decide whether there is any. A full layer can jam, since a step's products need their whole size in it, which can give a false lack of growth. Growth can be very sensitive to those sizes: making one residue 7% smaller cut one cycle's a hundredfold, and giving fragments that differ only in H their own sizes, in place of one, moved some onsets by over 200 K, in several functionals alike. Growth counts as the film's where it's near its composition, the precursor doesn't go on depositing with its residues, and no one foreign solid stays favoured, with over one atom a nm² of its foreign elements on the face, through all the doses (in unlimited growth, the precursor's) of the last cycle, or of most of the last ones where they swing. One usually is after some dose, so a real film may be impure. Growth doesn't count as self-limited where a longer dose of the precursor, or of a co-reactant with Al or Zn, was found to raise the deposit steeply, to several layers. All four functionals put every checked deposition from a halide, a carbonyl or RuO4 too far uphill, by about half of its enthalpy's mean size, so a lack of growth, or etching, may be false even where they agree. This model missed our pass mark against published processes (70% of each outcome right, and temperatures within 50 K, better than guessing their median and 75% in order). So did an earlier version, whose cases guided its changes. It ran at its own doses, on flat faces, and is fitted to no case, but wasn't built blind to any. Growth counted, self-limited or not, at any temperature that the paper tried, unless one foreign solid stayed favoured. The figures are rev-vdW-DF2's. Its new cases are too few for a pass. Of 6 processes that grew the metal, it grew it in 3, but all of those are just old cases with one more dose. In 6 that grew an oxide or a nitride, it grew no metal, but nothing else either. For 7 precursors, its temperatures of decomposition were a mean 219 K from the published ones (42% of the absolute temperature; +162 K with its sign), or 120 K (23%; +40 K) if their carbon can become graphite, against 85 K for guessing their median. Many of the published ones are only upper bounds, and one is disputed. On the old cases, which are no test of the changes, it grew the metal in 19 of the 24 that did (RPBE in 4, and rev-vdW-DF2 in 2 if every adsorbate crowds every other), and wrongly in 3 of the 11 that didn't. It was off by 78 K (16%; +58 K) in 18 lowest reported temperatures of growth, against 47 K for guessing, and by 267 K (50%; +255 K) in 8 of decomposition, or 126 K (24%; +37 K) with graphite, against 86 K. Temperatures outside 50 to 650 °C count as those ends, and without graphite 9 of the 15 precursors didn't decompose below 650 °C. Most of the processes that grew the metal burn the ligands of Ru, Rh or Ir, and none confirms the model's growth from a chloride, or of a silicide or an aluminide. The model also missed our pass mark on published processes for Co, Cu, Ni, Pt, W and four nitrides, with no silicide or aluminide among them. They were listed beforehand, but the model was then changed after runs on closely related cycles, and a few weren't calculated. In rev-vdW-DF2 it grew the metal in 13 of 15 that did (7 if every adsorbate crowds every other, and 4 in RPBE), though two of those were only a Cu precursor's own decomposition. The count stayed at 13 until more of nitrogen's steps were added, which made it 14, but that came after these results had been seen, so the gain is no test. It grew the metal in just 2 of 12 more that had been set aside as poorer tests. It grew a conducting nitride in 2 of 10 that did, and only from 450 °C. Of 28 that gave an oxide, another nitride or nothing, it wrongly grew the conductor in 11 (4 with that crowding), and nothing in 14. With O₂ or O₃ as the only co-reactant, all 12 processes of Co, Cu, Ni and W really gave oxides, but it gave the metal in 7. It was off by a mean 122 K (23% of the absolute temperature; +89 K with its sign) in 11 lowest reported temperatures of growth, most of all on the nitrides, against 79 K for guessing their median. In 11 temperatures of decomposition, many only bounds and none on Cu or Ni, it was off by 264 K (51%; +264 K), or 135 K (26%; +84 K) with graphite, against 66 K. Those figures count as 650 °C the 2 that didn't grow below that, and the 7 that didn't decompose (1 with graphite)."], "members": [{"member": "Co(CH2CHCH2)(CO)3", "note": "No temperature can be given in rev-vdW-DF2, r²SCAN+rVV10, optB88-vdW and RPBE. With shared crowding, 773 K. The precursor's carbon has no sink in the model's main runs, so any that stays shuts the face, and limits the growth by assumption. A lack of deposition by the precursor alone, or a window's upper end, is therefore no sign that it's stable. In the other limit, if its carbon can also become graphite with no barrier, which may be too easy, the precursor alone first goes on depositing at 475 °C in rev-vdW-DF2. Only bare C atoms and chains become graphite, so any other fragments can jam the face, and delay that by over 100 K."}, {"member": "Co(CO)3(NO)", "note": "No temperature can be given in rev-vdW-DF2, r²SCAN+rVV10, optB88-vdW and RPBE. The precursor's carbon has no sink in the model's main runs, so any that stays shuts the face, and limits the growth by assumption. A lack of deposition by the precursor alone, or a window's upper end, is therefore no sign that it's stable. In the other limit, if its carbon can also become graphite with no barrier, which may be too easy, the precursor alone still stops up to 650 °C in rev-vdW-DF2. Other residues, or fragments that don't reach bare C, can still shut the face, so that is no sign of stability either. Near or below the simulated amounts of N* and O*, DFT's layers rebuild the face or react, so their saturation is unsure, and a real face may go on reacting."}, {"member": "Co(EtCp)2", "note": "No temperature can be given in rev-vdW-DF2, r²SCAN+rVV10 and RPBE. Any metal from the precursor by itself grows at this compound face's rates, though it would soon cover the face, so such growth may be false. The precursor's carbon has no sink in the model's main runs, so any that stays shuts the face, and limits the growth by assumption. A lack of deposition by the precursor alone, or a window's upper end, is therefore no sign that it's stable. In the other limit, if its carbon can also become graphite with no barrier, which may be too easy, the precursor alone first goes on depositing at 400 °C in rev-vdW-DF2. Only bare C atoms and chains become graphite, so any other fragments can jam the face, and delay that by over 100 K."}, {"member": "Co(Me-amd)2", "note": "No temperature can be given in rev-vdW-DF2, r²SCAN+rVV10, optB88-vdW and RPBE. The precursor's carbon has no sink in the model's main runs, so any that stays shuts the face, and limits the growth by assumption. A lack of deposition by the precursor alone, or a window's upper end, is therefore no sign that it's stable. In the other limit, if its carbon can also become graphite with no barrier, which may be too easy, the precursor alone first goes on depositing at 350 °C in rev-vdW-DF2. Only bare C atoms and chains become graphite, so any other fragments can jam the face, and delay that by over 100 K. Each functional takes free Co(Me-amd)2 at its own lowest spin, with 1 unpaired electron in rev-vdW-DF2, but 3 in r²SCAN+rVV10. On the face they all began from rev-vdW-DF2's spin, so one that favours another may bind it too weakly, by up to several tenths of an eV."}, {"member": "Co(acac)2", "note": "No temperature can be given in rev-vdW-DF2, r²SCAN+rVV10, optB88-vdW and RPBE. The precursor's carbon has no sink in the model's main runs, so any that stays shuts the face, and limits the growth by assumption. A lack of deposition by the precursor alone, or a window's upper end, is therefore no sign that it's stable. In the other limit, if its carbon can also become graphite with no barrier, which may be too easy, the precursor alone still stops up to 650 °C in rev-vdW-DF2. Other residues, or fragments that don't reach bare C, can still shut the face, so that is no sign of stability either. Each functional takes free Co(acac)2 at its own lowest spin, with 1 unpaired electron in rev-vdW-DF2, but 3 in r²SCAN+rVV10. On the face they all began from rev-vdW-DF2's spin, so one that favours another may bind it too weakly, by up to several tenths of an eV."}, {"member": "Co(acac)3", "note": "No temperature can be given in rev-vdW-DF2, r²SCAN+rVV10, optB88-vdW and RPBE. The precursor's carbon has no sink in the model's main runs, so any that stays shuts the face, and limits the growth by assumption. A lack of deposition by the precursor alone, or a window's upper end, is therefore no sign that it's stable. In the other limit, if its carbon can also become graphite with no barrier, which may be too easy, the precursor alone still stops up to 650 °C in rev-vdW-DF2. Other residues, or fragments that don't reach bare C, can still shut the face, so that is no sign of stability either."}, {"member": "Co(iPr-amd)2", "note": "No temperature can be given in rev-vdW-DF2, r²SCAN+rVV10, optB88-vdW and RPBE. As the precursor lands, a ligand already lets go of much of its hold on the metal, so its binding includes that, and its first barriers aren't those of the whole molecule. Whether a search finds such a form is partly chance, and can make similar precursors' binding differ by over 2 eV. The precursor's carbon has no sink in the model's main runs, so any that stays shuts the face, and limits the growth by assumption. A lack of deposition by the precursor alone, or a window's upper end, is therefore no sign that it's stable. In the other limit, if its carbon can also become graphite with no barrier, which may be too easy, the precursor alone first goes on depositing at 375 °C in rev-vdW-DF2. Only bare C atoms and chains become graphite, so any other fragments can jam the face, and delay that by over 100 K. Each functional takes free Co(iPr-amd)2 at its own lowest spin, with 1 unpaired electron in rev-vdW-DF2, but 3 in r²SCAN+rVV10 and 3 in RPBE. On the face they all began from rev-vdW-DF2's spin, so one that favours another may bind it too weakly, by up to several tenths of an eV."}, {"member": "Co(iPr-dad)2", "note": "No temperature can be given in rev-vdW-DF2, r²SCAN+rVV10, optB88-vdW and RPBE. The precursor's carbon has no sink in the model's main runs, so any that stays shuts the face, and limits the growth by assumption. A lack of deposition by the precursor alone, or a window's upper end, is therefore no sign that it's stable. In the other limit, if its carbon can also become graphite with no barrier, which may be too easy, the precursor alone first goes on depositing at 500 °C in rev-vdW-DF2. Only bare C atoms and chains become graphite, so any other fragments can jam the face, and delay that by over 100 K."}, {"member": "Co(tmeda)Cl2", "note": "No temperature can be given in r²SCAN+rVV10 and RPBE. Any metal from the precursor by itself grows at this compound face's rates, though it would soon cover the face, so such growth may be false. The precursor's carbon has no sink in the model's main runs, so any that stays shuts the face, and limits the growth by assumption. A lack of deposition by the precursor alone, or a window's upper end, is therefore no sign that it's stable. In the other limit, if its carbon can also become graphite with no barrier, which may be too easy, the precursor alone first goes on depositing at 400 °C in rev-vdW-DF2. Only bare C atoms and chains become graphite, so any other fragments can jam the face, and delay that by over 100 K.", "rev-vdW-DF2": 673.0}, {"member": "Co2(CO)8", "note": "With shared crowding, 473 K. Any metal from the precursor by itself grows at this compound face's rates, though it would soon cover the face, so such growth may be false. The precursor's carbon has no sink in the model's main runs, so any that stays shuts the face, and limits the growth by assumption. A lack of deposition by the precursor alone, or a window's upper end, is therefore no sign that it's stable. In the other limit, if its carbon can also become graphite with no barrier, which may be too easy, the precursor alone first goes on depositing at 225 °C in rev-vdW-DF2. Only bare C atoms and chains become graphite, so any other fragments can jam the face, and delay that by over 100 K.", "rev-vdW-DF2": 498.0, "r²SCAN+rVV10": 448.0, "optB88-vdW": 448.0}, {"member": "CoCl2", "note": "None up to 923 K in r²SCAN+rVV10 and RPBE. For this halide the functionals may err downhill. rev-vdW-DF2's enthalpy of 1/2 [CoCl2]2(g) → Co(s) + Cl2(g) at 25 °C is 0.99 eV, 40% under ωB97M-V's 1.66 (which uses the metal's measured sublimation), and optB88-vdW's is near it. So their growth, above all by the precursor alone, may be false or begin too cold. Any metal from the precursor by itself grows at this compound face's rates, though it would soon cover the face, so such growth may be false. In rev-vdW-DF2 CoCl2's dose is over 10,000 times its vapour pressure at 50 to 225 °C, so it would probably just condense there. The model doesn't let it, so any growth there may be false."}, {"member": "CoCp(CO)2", "note": "No temperature can be given in rev-vdW-DF2, r²SCAN+rVV10, optB88-vdW and RPBE. As the precursor lands, a ligand already lets go of much of its hold on the metal, so its binding includes that, and its first barriers aren't those of the whole molecule. Whether a search finds such a form is partly chance, and can make similar precursors' binding differ by over 2 eV. The precursor's carbon has no sink in the model's main runs, so any that stays shuts the face, and limits the growth by assumption. A lack of deposition by the precursor alone, or a window's upper end, is therefore no sign that it's stable. In the other limit, if its carbon can also become graphite with no barrier, which may be too easy, the precursor alone first goes on depositing at 450 °C in rev-vdW-DF2. Only bare C atoms and chains become graphite, so any other fragments can jam the face, and delay that by over 100 K."}, {"member": "CoH(PF3)4", "note": "None up to 923 K in rev-vdW-DF2, r²SCAN+rVV10 and RPBE. Any metal from the precursor by itself grows at this compound face's rates, though it would soon cover the face, so such growth may be false. ", "optB88-vdW": 923.0}]}, {"quantity": "the lowest temperature at which one dose of the precursor by itself leaves a C atom a nm² in broken ligands, in K", "methods_and_checks": ["Our own mean-field simulations of thermal ALD on one face of the film, every 25 °C from 50 to 650 °C, with rate constants from plane-wave DFT: rev-vdW-DF2's structures and vibrations, and each functional's single points. Doses are 10 Pa of the precursor for 2 s and 100 Pa of each co-reactant for 10 s. optB88-vdW is close kin to rev-vdW-DF2, and RPBE has no dispersion, which can give a molecule a false barrier to landing. The model has only the film's own surface and buries free carbon only where a quantity says so, so it can miss the decomposition that ends a real window. It assumes that by-products never return, so that an uphill cycle can run, that a dose of Si or B limits itself, and that just one layer of a compound film can react in a cycle, and mixes freely. It also assumes that H and a co-reactant's own species don't crowd the precursor's, though in DFT's layers they do. Many windows rest on that, so a note gives rev-vdW-DF2's value with shared crowding where it differs. Each cycle has its own list of steps, whose choice can change a carbon-bearing precursor's growth hundreds of times, and decide whether there is any. A full layer can jam, since a step's products need their whole size in it, which can give a false lack of growth. Growth can be very sensitive to those sizes: making one residue 7% smaller cut one cycle's a hundredfold, and giving fragments that differ only in H their own sizes, in place of one, moved some onsets by over 200 K, in several functionals alike. Growth counts as the film's where it's near its composition, the precursor doesn't go on depositing with its residues, and no one foreign solid stays favoured, with over one atom a nm² of its foreign elements on the face, through all the doses (in unlimited growth, the precursor's) of the last cycle, or of most of the last ones where they swing. One usually is after some dose, so a real film may be impure. Growth doesn't count as self-limited where a longer dose of the precursor, or of a co-reactant with Al or Zn, was found to raise the deposit steeply, to several layers. All four functionals put every checked deposition from a halide, a carbonyl or RuO4 too far uphill, by about half of its enthalpy's mean size, so a lack of growth, or etching, may be false even where they agree. This model missed our pass mark against published processes (70% of each outcome right, and temperatures within 50 K, better than guessing their median and 75% in order). So did an earlier version, whose cases guided its changes. It ran at its own doses, on flat faces, and is fitted to no case, but wasn't built blind to any. Growth counted, self-limited or not, at any temperature that the paper tried, unless one foreign solid stayed favoured. The figures are rev-vdW-DF2's. Its new cases are too few for a pass. Of 6 processes that grew the metal, it grew it in 3, but all of those are just old cases with one more dose. In 6 that grew an oxide or a nitride, it grew no metal, but nothing else either. For 7 precursors, its temperatures of decomposition were a mean 219 K from the published ones (42% of the absolute temperature; +162 K with its sign), or 120 K (23%; +40 K) if their carbon can become graphite, against 85 K for guessing their median. Many of the published ones are only upper bounds, and one is disputed. On the old cases, which are no test of the changes, it grew the metal in 19 of the 24 that did (RPBE in 4, and rev-vdW-DF2 in 2 if every adsorbate crowds every other), and wrongly in 3 of the 11 that didn't. It was off by 78 K (16%; +58 K) in 18 lowest reported temperatures of growth, against 47 K for guessing, and by 267 K (50%; +255 K) in 8 of decomposition, or 126 K (24%; +37 K) with graphite, against 86 K. Temperatures outside 50 to 650 °C count as those ends, and without graphite 9 of the 15 precursors didn't decompose below 650 °C. Most of the processes that grew the metal burn the ligands of Ru, Rh or Ir, and none confirms the model's growth from a chloride, or of a silicide or an aluminide. The model also missed our pass mark on published processes for Co, Cu, Ni, Pt, W and four nitrides, with no silicide or aluminide among them. They were listed beforehand, but the model was then changed after runs on closely related cycles, and a few weren't calculated. In rev-vdW-DF2 it grew the metal in 13 of 15 that did (7 if every adsorbate crowds every other, and 4 in RPBE), though two of those were only a Cu precursor's own decomposition. The count stayed at 13 until more of nitrogen's steps were added, which made it 14, but that came after these results had been seen, so the gain is no test. It grew the metal in just 2 of 12 more that had been set aside as poorer tests. It grew a conducting nitride in 2 of 10 that did, and only from 450 °C. Of 28 that gave an oxide, another nitride or nothing, it wrongly grew the conductor in 11 (4 with that crowding), and nothing in 14. With O₂ or O₃ as the only co-reactant, all 12 processes of Co, Cu, Ni and W really gave oxides, but it gave the metal in 7. It was off by a mean 122 K (23% of the absolute temperature; +89 K with its sign) in 11 lowest reported temperatures of growth, most of all on the nitrides, against 79 K for guessing their median. In 11 temperatures of decomposition, many only bounds and none on Cu or Ni, it was off by 264 K (51%; +264 K), or 135 K (26%; +84 K) with graphite, against 66 K. Those figures count as 650 °C the 2 that didn't grow below that, and the 7 that didn't decompose (1 with graphite)."], "members": [{"member": "Co(CH2CHCH2)(CO)3", "note": "None up to 923 K in RPBE. Perhaps lower in rev-vdW-DF2, r²SCAN+rVV10 and optB88-vdW. The precursor's carbon has no sink in the model's main runs, so any that stays shuts the face, and limits the growth by assumption. A lack of deposition by the precursor alone, or a window's upper end, is therefore no sign that it's stable. In the other limit, if its carbon can also become graphite with no barrier, which may be too easy, the precursor alone first goes on depositing at 475 °C in rev-vdW-DF2. Only bare C atoms and chains become graphite, so any other fragments can jam the face, and delay that by over 100 K."}, {"member": "Co(CO)3(NO)", "note": "None up to 923 K in rev-vdW-DF2, r²SCAN+rVV10, optB88-vdW and RPBE. The precursor's carbon has no sink in the model's main runs, so any that stays shuts the face, and limits the growth by assumption. A lack of deposition by the precursor alone, or a window's upper end, is therefore no sign that it's stable. In the other limit, if its carbon can also become graphite with no barrier, which may be too easy, the precursor alone still stops up to 650 °C in rev-vdW-DF2. Other residues, or fragments that don't reach bare C, can still shut the face, so that is no sign of stability either. Near or below the simulated amounts of N* and O*, DFT's layers rebuild the face or react, so their saturation is unsure, and a real face may go on reacting."}, {"member": "Co(EtCp)2", "note": "None up to 923 K in RPBE. Perhaps lower in rev-vdW-DF2, r²SCAN+rVV10 and optB88-vdW. Any metal from the precursor by itself grows at this compound face's rates, though it would soon cover the face, so such growth may be false. The precursor's carbon has no sink in the model's main runs, so any that stays shuts the face, and limits the growth by assumption. A lack of deposition by the precursor alone, or a window's upper end, is therefore no sign that it's stable. In the other limit, if its carbon can also become graphite with no barrier, which may be too easy, the precursor alone first goes on depositing at 400 °C in rev-vdW-DF2. Only bare C atoms and chains become graphite, so any other fragments can jam the face, and delay that by over 100 K."}, {"member": "Co(Me-amd)2", "note": "None up to 923 K in RPBE. Perhaps lower in rev-vdW-DF2, r²SCAN+rVV10 and optB88-vdW. The precursor's carbon has no sink in the model's main runs, so any that stays shuts the face, and limits the growth by assumption. A lack of deposition by the precursor alone, or a window's upper end, is therefore no sign that it's stable. In the other limit, if its carbon can also become graphite with no barrier, which may be too easy, the precursor alone first goes on depositing at 350 °C in rev-vdW-DF2. Only bare C atoms and chains become graphite, so any other fragments can jam the face, and delay that by over 100 K. Each functional takes free Co(Me-amd)2 at its own lowest spin, with 1 unpaired electron in rev-vdW-DF2, but 3 in r²SCAN+rVV10. On the face they all began from rev-vdW-DF2's spin, so one that favours another may bind it too weakly, by up to several tenths of an eV."}, {"member": "Co(acac)2", "note": "None up to 923 K in RPBE. Perhaps lower in rev-vdW-DF2, r²SCAN+rVV10 and optB88-vdW. The precursor's carbon has no sink in the model's main runs, so any that stays shuts the face, and limits the growth by assumption. A lack of deposition by the precursor alone, or a window's upper end, is therefore no sign that it's stable. In the other limit, if its carbon can also become graphite with no barrier, which may be too easy, the precursor alone still stops up to 650 °C in rev-vdW-DF2. Other residues, or fragments that don't reach bare C, can still shut the face, so that is no sign of stability either. Each functional takes free Co(acac)2 at its own lowest spin, with 1 unpaired electron in rev-vdW-DF2, but 3 in r²SCAN+rVV10. On the face they all began from rev-vdW-DF2's spin, so one that favours another may bind it too weakly, by up to several tenths of an eV."}, {"member": "Co(acac)3", "note": "None up to 923 K in RPBE. Perhaps lower in rev-vdW-DF2, r²SCAN+rVV10 and optB88-vdW. The precursor's carbon has no sink in the model's main runs, so any that stays shuts the face, and limits the growth by assumption. A lack of deposition by the precursor alone, or a window's upper end, is therefore no sign that it's stable. In the other limit, if its carbon can also become graphite with no barrier, which may be too easy, the precursor alone still stops up to 650 °C in rev-vdW-DF2. Other residues, or fragments that don't reach bare C, can still shut the face, so that is no sign of stability either."}, {"member": "Co(iPr-amd)2", "note": "None up to 923 K in RPBE. Perhaps lower in rev-vdW-DF2, r²SCAN+rVV10 and optB88-vdW. As the precursor lands, a ligand already lets go of much of its hold on the metal, so its binding includes that, and its first barriers aren't those of the whole molecule. Whether a search finds such a form is partly chance, and can make similar precursors' binding differ by over 2 eV. The precursor's carbon has no sink in the model's main runs, so any that stays shuts the face, and limits the growth by assumption. A lack of deposition by the precursor alone, or a window's upper end, is therefore no sign that it's stable. In the other limit, if its carbon can also become graphite with no barrier, which may be too easy, the precursor alone first goes on depositing at 375 °C in rev-vdW-DF2. Only bare C atoms and chains become graphite, so any other fragments can jam the face, and delay that by over 100 K. Each functional takes free Co(iPr-amd)2 at its own lowest spin, with 1 unpaired electron in rev-vdW-DF2, but 3 in r²SCAN+rVV10 and 3 in RPBE. On the face they all began from rev-vdW-DF2's spin, so one that favours another may bind it too weakly, by up to several tenths of an eV."}, {"member": "Co(iPr-dad)2", "note": "None up to 923 K in RPBE. Perhaps lower in rev-vdW-DF2, r²SCAN+rVV10 and optB88-vdW. The precursor's carbon has no sink in the model's main runs, so any that stays shuts the face, and limits the growth by assumption. A lack of deposition by the precursor alone, or a window's upper end, is therefore no sign that it's stable. In the other limit, if its carbon can also become graphite with no barrier, which may be too easy, the precursor alone first goes on depositing at 500 °C in rev-vdW-DF2. Only bare C atoms and chains become graphite, so any other fragments can jam the face, and delay that by over 100 K."}, {"member": "Co(tmeda)Cl2", "note": "None up to 923 K in RPBE. Perhaps lower in rev-vdW-DF2 and r²SCAN+rVV10. Any metal from the precursor by itself grows at this compound face's rates, though it would soon cover the face, so such growth may be false. The precursor's carbon has no sink in the model's main runs, so any that stays shuts the face, and limits the growth by assumption. A lack of deposition by the precursor alone, or a window's upper end, is therefore no sign that it's stable. In the other limit, if its carbon can also become graphite with no barrier, which may be too easy, the precursor alone first goes on depositing at 400 °C in rev-vdW-DF2. Only bare C atoms and chains become graphite, so any other fragments can jam the face, and delay that by over 100 K."}, {"member": "Co2(CO)8", "note": "None up to 923 K in rev-vdW-DF2, r²SCAN+rVV10, optB88-vdW and RPBE. Any metal from the precursor by itself grows at this compound face's rates, though it would soon cover the face, so such growth may be false. The precursor's carbon has no sink in the model's main runs, so any that stays shuts the face, and limits the growth by assumption. A lack of deposition by the precursor alone, or a window's upper end, is therefore no sign that it's stable. In the other limit, if its carbon can also become graphite with no barrier, which may be too easy, the precursor alone first goes on depositing at 225 °C in rev-vdW-DF2. Only bare C atoms and chains become graphite, so any other fragments can jam the face, and delay that by over 100 K."}, {"member": "CoCp(CO)2", "note": "Perhaps lower in rev-vdW-DF2, r²SCAN+rVV10, optB88-vdW and RPBE. As the precursor lands, a ligand already lets go of much of its hold on the metal, so its binding includes that, and its first barriers aren't those of the whole molecule. Whether a search finds such a form is partly chance, and can make similar precursors' binding differ by over 2 eV. The precursor's carbon has no sink in the model's main runs, so any that stays shuts the face, and limits the growth by assumption. A lack of deposition by the precursor alone, or a window's upper end, is therefore no sign that it's stable. In the other limit, if its carbon can also become graphite with no barrier, which may be too easy, the precursor alone first goes on depositing at 450 °C in rev-vdW-DF2. Only bare C atoms and chains become graphite, so any other fragments can jam the face, and delay that by over 100 K."}]}, {"quantity": "the lowest temperature at which the precursor by itself goes on depositing if its carbon can also become graphite with no barrier, in K", "methods_and_checks": ["Our own mean-field simulations of thermal ALD on one face of the film, every 25 °C from 50 to 650 °C, with rate constants from plane-wave DFT: rev-vdW-DF2's structures and vibrations, and each functional's single points. Doses are 10 Pa of the precursor for 2 s and 100 Pa of each co-reactant for 10 s. optB88-vdW is close kin to rev-vdW-DF2, and RPBE has no dispersion, which can give a molecule a false barrier to landing. The model has only the film's own surface and buries free carbon only where a quantity says so, so it can miss the decomposition that ends a real window. It assumes that by-products never return, so that an uphill cycle can run, that a dose of Si or B limits itself, and that just one layer of a compound film can react in a cycle, and mixes freely. It also assumes that H and a co-reactant's own species don't crowd the precursor's, though in DFT's layers they do. Many windows rest on that, so a note gives rev-vdW-DF2's value with shared crowding where it differs. Each cycle has its own list of steps, whose choice can change a carbon-bearing precursor's growth hundreds of times, and decide whether there is any. A full layer can jam, since a step's products need their whole size in it, which can give a false lack of growth. Growth can be very sensitive to those sizes: making one residue 7% smaller cut one cycle's a hundredfold, and giving fragments that differ only in H their own sizes, in place of one, moved some onsets by over 200 K, in several functionals alike. Growth counts as the film's where it's near its composition, the precursor doesn't go on depositing with its residues, and no one foreign solid stays favoured, with over one atom a nm² of its foreign elements on the face, through all the doses (in unlimited growth, the precursor's) of the last cycle, or of most of the last ones where they swing. One usually is after some dose, so a real film may be impure. Growth doesn't count as self-limited where a longer dose of the precursor, or of a co-reactant with Al or Zn, was found to raise the deposit steeply, to several layers. All four functionals put every checked deposition from a halide, a carbonyl or RuO4 too far uphill, by about half of its enthalpy's mean size, so a lack of growth, or etching, may be false even where they agree. This model missed our pass mark against published processes (70% of each outcome right, and temperatures within 50 K, better than guessing their median and 75% in order). So did an earlier version, whose cases guided its changes. It ran at its own doses, on flat faces, and is fitted to no case, but wasn't built blind to any. Growth counted, self-limited or not, at any temperature that the paper tried, unless one foreign solid stayed favoured. The figures are rev-vdW-DF2's. Its new cases are too few for a pass. Of 6 processes that grew the metal, it grew it in 3, but all of those are just old cases with one more dose. In 6 that grew an oxide or a nitride, it grew no metal, but nothing else either. For 7 precursors, its temperatures of decomposition were a mean 219 K from the published ones (42% of the absolute temperature; +162 K with its sign), or 120 K (23%; +40 K) if their carbon can become graphite, against 85 K for guessing their median. Many of the published ones are only upper bounds, and one is disputed. On the old cases, which are no test of the changes, it grew the metal in 19 of the 24 that did (RPBE in 4, and rev-vdW-DF2 in 2 if every adsorbate crowds every other), and wrongly in 3 of the 11 that didn't. It was off by 78 K (16%; +58 K) in 18 lowest reported temperatures of growth, against 47 K for guessing, and by 267 K (50%; +255 K) in 8 of decomposition, or 126 K (24%; +37 K) with graphite, against 86 K. Temperatures outside 50 to 650 °C count as those ends, and without graphite 9 of the 15 precursors didn't decompose below 650 °C. Most of the processes that grew the metal burn the ligands of Ru, Rh or Ir, and none confirms the model's growth from a chloride, or of a silicide or an aluminide. The model also missed our pass mark on published processes for Co, Cu, Ni, Pt, W and four nitrides, with no silicide or aluminide among them. They were listed beforehand, but the model was then changed after runs on closely related cycles, and a few weren't calculated. In rev-vdW-DF2 it grew the metal in 13 of 15 that did (7 if every adsorbate crowds every other, and 4 in RPBE), though two of those were only a Cu precursor's own decomposition. The count stayed at 13 until more of nitrogen's steps were added, which made it 14, but that came after these results had been seen, so the gain is no test. It grew the metal in just 2 of 12 more that had been set aside as poorer tests. It grew a conducting nitride in 2 of 10 that did, and only from 450 °C. Of 28 that gave an oxide, another nitride or nothing, it wrongly grew the conductor in 11 (4 with that crowding), and nothing in 14. With O₂ or O₃ as the only co-reactant, all 12 processes of Co, Cu, Ni and W really gave oxides, but it gave the metal in 7. It was off by a mean 122 K (23% of the absolute temperature; +89 K with its sign) in 11 lowest reported temperatures of growth, most of all on the nitrides, against 79 K for guessing their median. In 11 temperatures of decomposition, many only bounds and none on Cu or Ni, it was off by 264 K (51%; +264 K), or 135 K (26%; +84 K) with graphite, against 66 K. Those figures count as 650 °C the 2 that didn't grow below that, and the 7 that didn't decompose (1 with graphite)."], "members": [{"member": "Co(CH2CHCH2)(CO)3", "note": "No temperature can be given in RPBE. With shared crowding, none. The precursor's carbon has no sink in the model's main runs, so any that stays shuts the face, and limits the growth by assumption. A lack of deposition by the precursor alone, or a window's upper end, is therefore no sign that it's stable. In the other limit, if its carbon can also become graphite with no barrier, which may be too easy, the precursor alone first goes on depositing at 475 °C in rev-vdW-DF2. Only bare C atoms and chains become graphite, so any other fragments can jam the face, and delay that by over 100 K.", "rev-vdW-DF2": 748.0, "optB88-vdW": 723.0}, {"member": "Co(CO)3(NO)", "note": "No temperature can be given in rev-vdW-DF2, r²SCAN+rVV10, optB88-vdW and RPBE. The precursor's carbon has no sink in the model's main runs, so any that stays shuts the face, and limits the growth by assumption. A lack of deposition by the precursor alone, or a window's upper end, is therefore no sign that it's stable. In the other limit, if its carbon can also become graphite with no barrier, which may be too easy, the precursor alone still stops up to 650 °C in rev-vdW-DF2. Other residues, or fragments that don't reach bare C, can still shut the face, so that is no sign of stability either. Near or below the simulated amounts of N* and O*, DFT's layers rebuild the face or react, so their saturation is unsure, and a real face may go on reacting."}, {"member": "Co(EtCp)2", "note": "No temperature can be given in RPBE. With shared crowding, none. Any metal from the precursor by itself grows at this compound face's rates, though it would soon cover the face, so such growth may be false. The precursor's carbon has no sink in the model's main runs, so any that stays shuts the face, and limits the growth by assumption. A lack of deposition by the precursor alone, or a window's upper end, is therefore no sign that it's stable. In the other limit, if its carbon can also become graphite with no barrier, which may be too easy, the precursor alone first goes on depositing at 400 °C in rev-vdW-DF2. Only bare C atoms and chains become graphite, so any other fragments can jam the face, and delay that by over 100 K.", "rev-vdW-DF2": 673.0, "optB88-vdW": 698.0}, {"member": "Co(Me-amd)2", "note": "No temperature can be given in RPBE. With shared crowding, none. The precursor's carbon has no sink in the model's main runs, so any that stays shuts the face, and limits the growth by assumption. A lack of deposition by the precursor alone, or a window's upper end, is therefore no sign that it's stable. In the other limit, if its carbon can also become graphite with no barrier, which may be too easy, the precursor alone first goes on depositing at 350 °C in rev-vdW-DF2. Only bare C atoms and chains become graphite, so any other fragments can jam the face, and delay that by over 100 K. Each functional takes free Co(Me-amd)2 at its own lowest spin, with 1 unpaired electron in rev-vdW-DF2, but 3 in r²SCAN+rVV10. On the face they all began from rev-vdW-DF2's spin, so one that favours another may bind it too weakly, by up to several tenths of an eV.", "rev-vdW-DF2": 623.0, "r²SCAN+rVV10": 698.0}, {"member": "Co(acac)2", "note": "No temperature can be given in rev-vdW-DF2, r²SCAN+rVV10, optB88-vdW and RPBE. The precursor's carbon has no sink in the model's main runs, so any that stays shuts the face, and limits the growth by assumption. A lack of deposition by the precursor alone, or a window's upper end, is therefore no sign that it's stable. In the other limit, if its carbon can also become graphite with no barrier, which may be too easy, the precursor alone still stops up to 650 °C in rev-vdW-DF2. Other residues, or fragments that don't reach bare C, can still shut the face, so that is no sign of stability either. Each functional takes free Co(acac)2 at its own lowest spin, with 1 unpaired electron in rev-vdW-DF2, but 3 in r²SCAN+rVV10. On the face they all began from rev-vdW-DF2's spin, so one that favours another may bind it too weakly, by up to several tenths of an eV."}, {"member": "Co(acac)3", "note": "No temperature can be given in rev-vdW-DF2, r²SCAN+rVV10, optB88-vdW and RPBE. The precursor's carbon has no sink in the model's main runs, so any that stays shuts the face, and limits the growth by assumption. A lack of deposition by the precursor alone, or a window's upper end, is therefore no sign that it's stable. In the other limit, if its carbon can also become graphite with no barrier, which may be too easy, the precursor alone still stops up to 650 °C in rev-vdW-DF2. Other residues, or fragments that don't reach bare C, can still shut the face, so that is no sign of stability either."}, {"member": "Co(iPr-amd)2", "note": "No temperature can be given in RPBE. With shared crowding, none. As the precursor lands, a ligand already lets go of much of its hold on the metal, so its binding includes that, and its first barriers aren't those of the whole molecule. Whether a search finds such a form is partly chance, and can make similar precursors' binding differ by over 2 eV. The precursor's carbon has no sink in the model's main runs, so any that stays shuts the face, and limits the growth by assumption. A lack of deposition by the precursor alone, or a window's upper end, is therefore no sign that it's stable. In the other limit, if its carbon can also become graphite with no barrier, which may be too easy, the precursor alone first goes on depositing at 375 °C in rev-vdW-DF2. Only bare C atoms and chains become graphite, so any other fragments can jam the face, and delay that by over 100 K. Each functional takes free Co(iPr-amd)2 at its own lowest spin, with 1 unpaired electron in rev-vdW-DF2, but 3 in r²SCAN+rVV10 and 3 in RPBE. On the face they all began from rev-vdW-DF2's spin, so one that favours another may bind it too weakly, by up to several tenths of an eV.", "r²SCAN+rVV10": 698.0, "optB88-vdW": 623.0}, {"member": "Co(iPr-dad)2", "note": "No temperature can be given in RPBE. With shared crowding, none. The precursor's carbon has no sink in the model's main runs, so any that stays shuts the face, and limits the growth by assumption. A lack of deposition by the precursor alone, or a window's upper end, is therefore no sign that it's stable. In the other limit, if its carbon can also become graphite with no barrier, which may be too easy, the precursor alone first goes on depositing at 500 °C in rev-vdW-DF2. Only bare C atoms and chains become graphite, so any other fragments can jam the face, and delay that by over 100 K.", "rev-vdW-DF2": 773.0, "r²SCAN+rVV10": 848.0, "optB88-vdW": 773.0}, {"member": "Co(tmeda)Cl2", "note": "No temperature can be given in RPBE. With shared crowding, none. Any metal from the precursor by itself grows at this compound face's rates, though it would soon cover the face, so such growth may be false. The precursor's carbon has no sink in the model's main runs, so any that stays shuts the face, and limits the growth by assumption. A lack of deposition by the precursor alone, or a window's upper end, is therefore no sign that it's stable. In the other limit, if its carbon can also become graphite with no barrier, which may be too easy, the precursor alone first goes on depositing at 400 °C in rev-vdW-DF2. Only bare C atoms and chains become graphite, so any other fragments can jam the face, and delay that by over 100 K.", "rev-vdW-DF2": 673.0, "r²SCAN+rVV10": 773.0}, {"member": "Co2(CO)8", "note": "With shared crowding, 473 K. Any metal from the precursor by itself grows at this compound face's rates, though it would soon cover the face, so such growth may be false. The precursor's carbon has no sink in the model's main runs, so any that stays shuts the face, and limits the growth by assumption. A lack of deposition by the precursor alone, or a window's upper end, is therefore no sign that it's stable. In the other limit, if its carbon can also become graphite with no barrier, which may be too easy, the precursor alone first goes on depositing at 225 °C in rev-vdW-DF2. Only bare C atoms and chains become graphite, so any other fragments can jam the face, and delay that by over 100 K.", "rev-vdW-DF2": 498.0, "r²SCAN+rVV10": 448.0, "optB88-vdW": 448.0}, {"member": "CoCp(CO)2", "note": "With shared crowding, 748 K. As the precursor lands, a ligand already lets go of much of its hold on the metal, so its binding includes that, and its first barriers aren't those of the whole molecule. Whether a search finds such a form is partly chance, and can make similar precursors' binding differ by over 2 eV. The precursor's carbon has no sink in the model's main runs, so any that stays shuts the face, and limits the growth by assumption. A lack of deposition by the precursor alone, or a window's upper end, is therefore no sign that it's stable. In the other limit, if its carbon can also become graphite with no barrier, which may be too easy, the precursor alone first goes on depositing at 450 °C in rev-vdW-DF2. Only bare C atoms and chains become graphite, so any other fragments can jam the face, and delay that by over 100 K.", "rev-vdW-DF2": 723.0, "r²SCAN+rVV10": 748.0, "optB88-vdW": 748.0, "RPBE": 898.0}]}, {"quantity": "the width of the film's window of self-limited growth up to 400 °C, in K (25 for each temperature in it)", "methods_and_checks": ["Our own mean-field simulations of thermal ALD on one face of the film, every 25 °C from 50 to 650 °C, with rate constants from plane-wave DFT: rev-vdW-DF2's structures and vibrations, and each functional's single points. Doses are 10 Pa of the precursor for 2 s and 100 Pa of each co-reactant for 10 s. optB88-vdW is close kin to rev-vdW-DF2, and RPBE has no dispersion, which can give a molecule a false barrier to landing. The model has only the film's own surface and buries free carbon only where a quantity says so, so it can miss the decomposition that ends a real window. It assumes that by-products never return, so that an uphill cycle can run, that a dose of Si or B limits itself, and that just one layer of a compound film can react in a cycle, and mixes freely. It also assumes that H and a co-reactant's own species don't crowd the precursor's, though in DFT's layers they do. Many windows rest on that, so a note gives rev-vdW-DF2's value with shared crowding where it differs. Each cycle has its own list of steps, whose choice can change a carbon-bearing precursor's growth hundreds of times, and decide whether there is any. A full layer can jam, since a step's products need their whole size in it, which can give a false lack of growth. Growth can be very sensitive to those sizes: making one residue 7% smaller cut one cycle's a hundredfold, and giving fragments that differ only in H their own sizes, in place of one, moved some onsets by over 200 K, in several functionals alike. Growth counts as the film's where it's near its composition, the precursor doesn't go on depositing with its residues, and no one foreign solid stays favoured, with over one atom a nm² of its foreign elements on the face, through all the doses (in unlimited growth, the precursor's) of the last cycle, or of most of the last ones where they swing. One usually is after some dose, so a real film may be impure. Growth doesn't count as self-limited where a longer dose of the precursor, or of a co-reactant with Al or Zn, was found to raise the deposit steeply, to several layers. All four functionals put every checked deposition from a halide, a carbonyl or RuO4 too far uphill, by about half of its enthalpy's mean size, so a lack of growth, or etching, may be false even where they agree. This model missed our pass mark against published processes (70% of each outcome right, and temperatures within 50 K, better than guessing their median and 75% in order). So did an earlier version, whose cases guided its changes. It ran at its own doses, on flat faces, and is fitted to no case, but wasn't built blind to any. Growth counted, self-limited or not, at any temperature that the paper tried, unless one foreign solid stayed favoured. The figures are rev-vdW-DF2's. Its new cases are too few for a pass. Of 6 processes that grew the metal, it grew it in 3, but all of those are just old cases with one more dose. In 6 that grew an oxide or a nitride, it grew no metal, but nothing else either. For 7 precursors, its temperatures of decomposition were a mean 219 K from the published ones (42% of the absolute temperature; +162 K with its sign), or 120 K (23%; +40 K) if their carbon can become graphite, against 85 K for guessing their median. Many of the published ones are only upper bounds, and one is disputed. On the old cases, which are no test of the changes, it grew the metal in 19 of the 24 that did (RPBE in 4, and rev-vdW-DF2 in 2 if every adsorbate crowds every other), and wrongly in 3 of the 11 that didn't. It was off by 78 K (16%; +58 K) in 18 lowest reported temperatures of growth, against 47 K for guessing, and by 267 K (50%; +255 K) in 8 of decomposition, or 126 K (24%; +37 K) with graphite, against 86 K. Temperatures outside 50 to 650 °C count as those ends, and without graphite 9 of the 15 precursors didn't decompose below 650 °C. Most of the processes that grew the metal burn the ligands of Ru, Rh or Ir, and none confirms the model's growth from a chloride, or of a silicide or an aluminide. The model also missed our pass mark on published processes for Co, Cu, Ni, Pt, W and four nitrides, with no silicide or aluminide among them. They were listed beforehand, but the model was then changed after runs on closely related cycles, and a few weren't calculated. In rev-vdW-DF2 it grew the metal in 13 of 15 that did (7 if every adsorbate crowds every other, and 4 in RPBE), though two of those were only a Cu precursor's own decomposition. The count stayed at 13 until more of nitrogen's steps were added, which made it 14, but that came after these results had been seen, so the gain is no test. It grew the metal in just 2 of 12 more that had been set aside as poorer tests. It grew a conducting nitride in 2 of 10 that did, and only from 450 °C. Of 28 that gave an oxide, another nitride or nothing, it wrongly grew the conductor in 11 (4 with that crowding), and nothing in 14. With O₂ or O₃ as the only co-reactant, all 12 processes of Co, Cu, Ni and W really gave oxides, but it gave the metal in 7. It was off by a mean 122 K (23% of the absolute temperature; +89 K with its sign) in 11 lowest reported temperatures of growth, most of all on the nitrides, against 79 K for guessing their median. In 11 temperatures of decomposition, many only bounds and none on Cu or Ni, it was off by 264 K (51%; +264 K), or 135 K (26%; +84 K) with graphite, against 66 K. Those figures count as 650 °C the 2 that didn't grow below that, and the 7 that didn't decompose (1 with graphite)."], "members": [{"member": "Co(CH2CHCH2)(CO)3", "note": "The precursor's carbon has no sink in the model's main runs, so any that stays shuts the face, and limits the growth by assumption. A lack of deposition by the precursor alone, or a window's upper end, is therefore no sign that it's stable. In the other limit, if its carbon can also become graphite with no barrier, which may be too easy, the precursor alone first goes on depositing at 475 °C in rev-vdW-DF2. Only bare C atoms and chains become graphite, so any other fragments can jam the face, and delay that by over 100 K.", "rev-vdW-DF2": 0.0, "r²SCAN+rVV10": 0.0, "optB88-vdW": 0.0, "RPBE": 0.0}, {"member": "Co(CO)3(NO)", "note": "The precursor's carbon has no sink in the model's main runs, so any that stays shuts the face, and limits the growth by assumption. A lack of deposition by the precursor alone, or a window's upper end, is therefore no sign that it's stable. In the other limit, if its carbon can also become graphite with no barrier, which may be too easy, the precursor alone still stops up to 650 °C in rev-vdW-DF2. Other residues, or fragments that don't reach bare C, can still shut the face, so that is no sign of stability either. Near or below the simulated amounts of N* and O*, DFT's layers rebuild the face or react, so their saturation is unsure, and a real face may go on reacting.", "rev-vdW-DF2": 0.0, "r²SCAN+rVV10": 0.0, "optB88-vdW": 0.0, "RPBE": 0.0}, {"member": "Co(EtCp)2", "note": "Any metal from the precursor by itself grows at this compound face's rates, though it would soon cover the face, so such growth may be false. The precursor's carbon has no sink in the model's main runs, so any that stays shuts the face, and limits the growth by assumption. A lack of deposition by the precursor alone, or a window's upper end, is therefore no sign that it's stable. In the other limit, if its carbon can also become graphite with no barrier, which may be too easy, the precursor alone first goes on depositing at 400 °C in rev-vdW-DF2. Only bare C atoms and chains become graphite, so any other fragments can jam the face, and delay that by over 100 K.", "rev-vdW-DF2": 0.0, "r²SCAN+rVV10": 0.0, "optB88-vdW": 0.0, "RPBE": 0.0}, {"member": "Co(Me-amd)2", "note": "The precursor's carbon has no sink in the model's main runs, so any that stays shuts the face, and limits the growth by assumption. A lack of deposition by the precursor alone, or a window's upper end, is therefore no sign that it's stable. In the other limit, if its carbon can also become graphite with no barrier, which may be too easy, the precursor alone first goes on depositing at 350 °C in rev-vdW-DF2. Only bare C atoms and chains become graphite, so any other fragments can jam the face, and delay that by over 100 K. Each functional takes free Co(Me-amd)2 at its own lowest spin, with 1 unpaired electron in rev-vdW-DF2, but 3 in r²SCAN+rVV10. On the face they all began from rev-vdW-DF2's spin, so one that favours another may bind it too weakly, by up to several tenths of an eV.", "rev-vdW-DF2": 0.0, "r²SCAN+rVV10": 0.0, "optB88-vdW": 0.0, "RPBE": 0.0}, {"member": "Co(acac)2", "note": "The precursor's carbon has no sink in the model's main runs, so any that stays shuts the face, and limits the growth by assumption. A lack of deposition by the precursor alone, or a window's upper end, is therefore no sign that it's stable. In the other limit, if its carbon can also become graphite with no barrier, which may be too easy, the precursor alone still stops up to 650 °C in rev-vdW-DF2. Other residues, or fragments that don't reach bare C, can still shut the face, so that is no sign of stability either. Each functional takes free Co(acac)2 at its own lowest spin, with 1 unpaired electron in rev-vdW-DF2, but 3 in r²SCAN+rVV10. On the face they all began from rev-vdW-DF2's spin, so one that favours another may bind it too weakly, by up to several tenths of an eV.", "rev-vdW-DF2": 0.0, "r²SCAN+rVV10": 0.0, "optB88-vdW": 0.0, "RPBE": 0.0}, {"member": "Co(acac)3", "note": "The precursor's carbon has no sink in the model's main runs, so any that stays shuts the face, and limits the growth by assumption. A lack of deposition by the precursor alone, or a window's upper end, is therefore no sign that it's stable. In the other limit, if its carbon can also become graphite with no barrier, which may be too easy, the precursor alone still stops up to 650 °C in rev-vdW-DF2. Other residues, or fragments that don't reach bare C, can still shut the face, so that is no sign of stability either.", "rev-vdW-DF2": 0.0, "r²SCAN+rVV10": 0.0, "optB88-vdW": 0.0, "RPBE": 0.0}, {"member": "Co(iPr-amd)2", "note": "As the precursor lands, a ligand already lets go of much of its hold on the metal, so its binding includes that, and its first barriers aren't those of the whole molecule. Whether a search finds such a form is partly chance, and can make similar precursors' binding differ by over 2 eV. The precursor's carbon has no sink in the model's main runs, so any that stays shuts the face, and limits the growth by assumption. A lack of deposition by the precursor alone, or a window's upper end, is therefore no sign that it's stable. In the other limit, if its carbon can also become graphite with no barrier, which may be too easy, the precursor alone first goes on depositing at 375 °C in rev-vdW-DF2. Only bare C atoms and chains become graphite, so any other fragments can jam the face, and delay that by over 100 K. Each functional takes free Co(iPr-amd)2 at its own lowest spin, with 1 unpaired electron in rev-vdW-DF2, but 3 in r²SCAN+rVV10 and 3 in RPBE. On the face they all began from rev-vdW-DF2's spin, so one that favours another may bind it too weakly, by up to several tenths of an eV.", "rev-vdW-DF2": 0.0, "r²SCAN+rVV10": 0.0, "optB88-vdW": 0.0, "RPBE": 0.0}, {"member": "Co(iPr-dad)2", "note": "The precursor's carbon has no sink in the model's main runs, so any that stays shuts the face, and limits the growth by assumption. A lack of deposition by the precursor alone, or a window's upper end, is therefore no sign that it's stable. In the other limit, if its carbon can also become graphite with no barrier, which may be too easy, the precursor alone first goes on depositing at 500 °C in rev-vdW-DF2. Only bare C atoms and chains become graphite, so any other fragments can jam the face, and delay that by over 100 K.", "rev-vdW-DF2": 0.0, "r²SCAN+rVV10": 0.0, "optB88-vdW": 0.0, "RPBE": 0.0}, {"member": "Co(tmeda)Cl2", "note": "With shared crowding, 25 K. Any metal from the precursor by itself grows at this compound face's rates, though it would soon cover the face, so such growth may be false. The precursor's carbon has no sink in the model's main runs, so any that stays shuts the face, and limits the growth by assumption. A lack of deposition by the precursor alone, or a window's upper end, is therefore no sign that it's stable. In the other limit, if its carbon can also become graphite with no barrier, which may be too easy, the precursor alone first goes on depositing at 400 °C in rev-vdW-DF2. Only bare C atoms and chains become graphite, so any other fragments can jam the face, and delay that by over 100 K. In rev-vdW-DF2 at 225 to 400 °C a dose converts or removes nearly all of the main solid in the one layer within reach, so with a deeper reach it might go on. Near or below the simulated amounts of SiCl*, DFT's layers rebuild the face or react, so their saturation is unsure, and a real face may go on reacting.", "r²SCAN+rVV10": 0.0, "RPBE": 0.0}, {"member": "Co2(CO)8", "note": "With shared crowding, 250 K. Any metal from the precursor by itself grows at this compound face's rates, though it would soon cover the face, so such growth may be false. The precursor's carbon has no sink in the model's main runs, so any that stays shuts the face, and limits the growth by assumption. A lack of deposition by the precursor alone, or a window's upper end, is therefore no sign that it's stable. In the other limit, if its carbon can also become graphite with no barrier, which may be too easy, the precursor alone first goes on depositing at 225 °C in rev-vdW-DF2. Only bare C atoms and chains become graphite, so any other fragments can jam the face, and delay that by over 100 K. In rev-vdW-DF2 at 100 to 400 °C a dose converts or removes nearly all of the main solid in the one layer within reach, so with a deeper reach it might go on.", "rev-vdW-DF2": 0.0, "r²SCAN+rVV10": 0.0, "optB88-vdW": 0.0, "RPBE": 325.0}, {"member": "CoCl2", "note": "With shared crowding, 0 K. At 125 °C rev-vdW-DF2 favours solid CoCl2 after CoCl2, by 0.15 eV an atom. The model keeps such atoms on top, for another dose to remove, so a real film may be less pure, or that solid. For this halide the functionals may err downhill. rev-vdW-DF2's enthalpy of 1/2 [CoCl2]2(g) → Co(s) + Cl2(g) at 25 °C is 0.99 eV, 40% under ωB97M-V's 1.66 (which uses the metal's measured sublimation), and optB88-vdW's is near it. So their growth, above all by the precursor alone, may be false or begin too cold. Any metal from the precursor by itself grows at this compound face's rates, though it would soon cover the face, so such growth may be false. In rev-vdW-DF2 CoCl2's dose is over 10,000 times its vapour pressure at 50 to 225 °C, so it would probably just condense there. The model doesn't let it, so any growth there may be false. In rev-vdW-DF2 at 75 to 400 °C a dose converts or removes nearly all of the main solid in the one layer within reach, so with a deeper reach it might go on.", "rev-vdW-DF2": 125.0, "r²SCAN+rVV10": 100.0, "optB88-vdW": 100.0, "RPBE": 350.0}, {"member": "CoCp(CO)2", "note": "As the precursor lands, a ligand already lets go of much of its hold on the metal, so its binding includes that, and its first barriers aren't those of the whole molecule. Whether a search finds such a form is partly chance, and can make similar precursors' binding differ by over 2 eV. The precursor's carbon has no sink in the model's main runs, so any that stays shuts the face, and limits the growth by assumption. A lack of deposition by the precursor alone, or a window's upper end, is therefore no sign that it's stable. In the other limit, if its carbon can also become graphite with no barrier, which may be too easy, the precursor alone first goes on depositing at 450 °C in rev-vdW-DF2. Only bare C atoms and chains become graphite, so any other fragments can jam the face, and delay that by over 100 K.", "rev-vdW-DF2": 0.0, "r²SCAN+rVV10": 0.0, "optB88-vdW": 0.0, "RPBE": 0.0}, {"member": "CoH(PF3)4", "note": "Any metal from the precursor by itself grows at this compound face's rates, though it would soon cover the face, so such growth may be false. ", "rev-vdW-DF2": 0.0, "r²SCAN+rVV10": 0.0, "optB88-vdW": 0.0, "RPBE": 0.0}]}]}